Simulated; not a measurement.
{"solid": "TiCl2", "about": "A crystal that was tested as a rival to conductors in their atomic layer deposition. It may be unstable, or no solid at these temperatures. It was relaxed from a database's structure, with no shaking. At least one start is another compound's, with an element replaced. No other forms were searched, so this needn't be the lowest or the usual one.", "method": "Plane-wave PAW DFT, with no Hubbard U or spin–orbit coupling. rev-vdW-DF2 made the structures, and the other functionals are single points on those. Each energy had a search for lower electronic states, and is extrapolated to no smearing. optB88-vdW is close kin to rev-vdW-DF2, so their agreement shows little, and RPBE has no dispersion, which leaves layered and molecular crystals strained or unbound. Every functional's thermal terms come from rev-vdW-DF2's harmonic phonons (by phonopy), at a fixed volume, with no electronic, magnetic or configurational entropy. Melting, sublimation and other changes of phase are ignored.", "lab_check": "This sort of solid hasn't been checked against measurements here.", "formation_in_eV_an_atom": {"from": "solid Ti and Cl₂ as an ideal gas at 1 bar", "static_energy": {"rev-vdW-DF2": -1.728, "r²SCAN+rVV10": -1.874, "optB88-vdW": -1.789, "RPBE": -1.392}, "agreement_on_that": "The methods agree on the sign, and range over 0.48 eV an atom, or 28% of their mean.", "enthalpy_at_298_K": {"rev-vdW-DF2": -1.712, "r²SCAN+rVV10": -1.858, "optB88-vdW": -1.773, "RPBE": -1.376}, "free_energy_at_200_°C": {"rev-vdW-DF2": -1.419, "r²SCAN+rVV10": -1.565, "optB88-vdW": -1.48, "RPBE": -1.083}, "free_energy_at_300_°C": {"rev-vdW-DF2": -1.359, "r²SCAN+rVV10": -1.505, "optB88-vdW": -1.42, "RPBE": -1.022}, "free_energy_at_400_°C": {"rev-vdW-DF2": -1.3, "r²SCAN+rVV10": -1.445, "optB88-vdW": -1.36, "RPBE": -0.963}}, "in_rev-vdW-DF2": {"space_group": "R3m (160)", "volume_in_Å³_an_atom": 19.14, "shortest_distances_in_Å": {"Cl–Cl": 3.165, "Cl–Ti": 2.456, "Ti–Ti": 3.253}, "structure": {"cell": {"a_Å": 3.253, "b_Å": 3.253, "c_Å": 6.544, "alpha": 104.39, "beta": 90.0, "gamma": 60.0}, "fractional_positions": "Ti 0.0001 0.9999 0.9998; Cl 0.4176 0.1649 0.7473; Cl 0.2493 0.5015 0.2522"}, "phonons": {"atoms_in_the_supercell": 33, "highest_in_cm⁻¹_with_no_LO–TO_splitting": 395, "zero_point_energy_in_eV_an_atom": 0.045, "entropy_at_298_K_in_J/K_a_mole_of_formula_units": 73.8}}, "Kohn–Sham_gap_in_eV_on_the_k-mesh,_which_can_miss_the_band_edges_or_a_crossing": {"rev-vdW-DF2": 0.82, "r²SCAN+rVV10": 0.93, "optB88-vdW": 0.82, "RPBE": 0.85}, "run_times": ["rev-vdW-DF2 relaxation of a crystal (3 atoms): 7 s on 16 vCPUs (AMD EPYC).", "rev-vdW-DF2 single point, with a search for lower electronic states (3 atoms): 8 s on 16 vCPUs (AMD EPYC).", "r²SCAN+rVV10 single point, with a search for lower electronic states (3 atoms): 15 s on 16 vCPUs (AMD EPYC).", "optB88-vdW single point, with a search for lower electronic states (3 atoms): 7 s on 16 vCPUs (AMD EPYC).", "RPBE single point, with a search for lower electronic states (3 atoms): 8 s on 16 vCPUs (AMD EPYC).", "rev-vdW-DF2 forces for phonopy's finite displacements, in the DFT code (33 atoms): 49 s on 16 vCPUs (AMD EPYC)."]}